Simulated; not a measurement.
{"formula": "K2Cu2TiTe4", "space_group": "C222", "property": "Bader charges", "method": {"name": "r²SCAN+rVV10, with Bader's analysis of the density", "program": "our DFT code", "known_error": "In our tests on over 100 crystals, our DFT code's and VASP's mean charges of an element differed by 0.01 e in the median, and by about 0.3 e at most, in perchlorates, where our DFT code's match a calculation with all the electrons."}, "notes": ["A Bader charge is not an oxidation state: in a salt it's usually smaller, and in an alloy it also counts how the atoms share the space.", "Our own script averages the atoms' charges, and gives any maximum of the density on a bond between two like atoms of a non-metal or metalloid to those atoms.", "The values leave out spin–orbit coupling.", "The remaining notes are on the crystal's structure and ground state.", "r²SCAN+rVV10 puts Cu's and Ag's filled d levels too high, so such a compound's gap is typically 0.6 to 1.1 eV too narrow, and can close."], "values": {"mean_charges_e": {"K": 0.81, "Cu": 0.15, "Ti": 1.45, "Te": -0.84}, "mean_basin_volumes_Å3": {"K": 22.1, "Cu": 16.5, "Ti": 11.8, "Te": 42.3}}, "structure": {"cell": {"a": 6.034, "b": 14.208, "c": 6.029}, "sites": [["K", "4k", 0.25, 0.25, 0.2474], ["Cu", "2a", 0, 0, 0], ["Cu", "2c", 0.5, 0, 0.5], ["Ti", "2b", 0, 0.5, 0], ["Te", "8l", 0.2516, 0.395, 0.7485]], "relaxed_in": "r²SCAN+rVV10", "starting_structure": "a guess, made by putting other elements into another crystal's structure, and relaxing or resizing it with learned potentials"}, "ground_state": {"method": "r²SCAN+rVV10", "program": "our DFT code", "energy_above_hull_meV_per_atom": 0, "magnetic_order": "none"}, "run_times": {"this_property": ["Our DFT code, r²SCAN+rVV10 single point with Bader charges (9 atoms, 144 k-points): 59 s on 4 vCPUs (Intel Xeon)."]}}